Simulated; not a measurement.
{"series": "Reactions of InCp in the gas: exchange at In–Cp", "what_changes": "the other molecule", "about": "These values are gathered from the members' own records, and the series may have further members that aren't given here. A pair of members is compared in the methods that have both. The methods disagree on it if two put it in opposite orders, each by more than any stated margin, and it's otherwise too close to tell if one is within that margin. Signs are counted likewise. A percentage is null where the mean size is within the margin. Agreement between methods doesn't show that they're right.", "quantities": [{"quantity": "the reaction's enthalpy at 298 K, in kJ/mol", "methods_and_checks": ["Single points in def2-TZVPD in PySCF, on ωB97X-D3(BJ) structures (or in a few cases ωB97X-V's) that the learned potential OrbMol-v2 proposed, with harmonic thermal terms. Each is one reaction of free molecules in the gas, which was listed by rule, and the pair may react faster in another way. Against measurements on small molecules, ωB97M-V missed three of our five marks. Its reaction enthalpies are off by 7 kJ/mol on average (8%) in 27 cases with no transition metal, which passed, and by 20 (24%) in 14 with one, which missed. Its 16 rates of abstraction are off threefold on average, which passed. Its 12 other rates are off twentyfold, and their changes between like cases by 106%, which missed. The worst are its only two of transition metals: Ti(NMe2)4 with NH3 is ten million times too slow, for no known reason, and Fe(CO)4 with H2, which changes spin, 20,000 times too fast. Its 20 activation energies are off by 7 kJ/mol (42%), which missed. In that order CCSD(T), which lacks that Ti case, is off by 6%, 16%, elevenfold, eightfold and 21%. Four more cases have no calculated rate. Nearly all the rates are of silanes and germanes, and none is of Mo, W, Ru, Rh or Ir, nor of an exchange between centres, a silylation, an addition to an oxo or a transfer of O."], "members": [{"member": "InCp + Al(CH3)3 → In(CH3) + Al(CH3)2Cp (Cp is cyclopentadienyl, C5H5)", "note": "Its own record has doubts.", "ωB97M-V": 99.7, "PW6B95-D3(BJ)": 100.7, "PBE0-D3(BJ)": 99.2, "r²SCAN-D4": 106.3}, {"member": "InCp + AlCl3 → InCl + AlCpCl2 (Cp is cyclopentadienyl, C5H5)", "note": "Its own record has doubts.", "ωB97M-V": 22.1, "PW6B95-D3(BJ)": 17.2, "PBE0-D3(BJ)": 16.8, "r²SCAN-D4": 26.1}, {"member": "InCp + AlH3 → InH + AlH2Cp (Cp is cyclopentadienyl, C5H5)", "note": "Its own record has doubts.", "ωB97M-V": 76.3, "PW6B95-D3(BJ)": 77.7, "PBE0-D3(BJ)": 74.7, "r²SCAN-D4": 81.2}, {"member": "InCp + CH3C(O)OH → In(CH3C(O)O) + CpH (Cp is cyclopentadienyl, C5H5)", "ωB97M-V": -0.5, "PW6B95-D3(BJ)": 7.7, "PBE0-D3(BJ)": 6.7, "r²SCAN-D4": 1.8}, {"member": "InCp + CH3CH2OH → In(CH3CH2O) + CpH (Cp is cyclopentadienyl, C5H5)", "ωB97M-V": 69.0, "PW6B95-D3(BJ)": 76.6, "PBE0-D3(BJ)": 72.8, "r²SCAN-D4": 69.5}, {"member": "InCp + CH3OH → In(CH3O) + CpH (Cp is cyclopentadienyl, C5H5)", "ωB97M-V": 69.5, "PW6B95-D3(BJ)": 77.2, "PBE0-D3(BJ)": 74.0, "r²SCAN-D4": 70.4}, {"member": "InCp + CH3SH → In(CH3S) + CpH (Cp is cyclopentadienyl, C5H5)", "ωB97M-V": 50.4, "PW6B95-D3(BJ)": 54.0, "PBE0-D3(BJ)": 46.5, "r²SCAN-D4": 51.8}, {"member": "InCp + HBr → InBr + CpH (Cp is cyclopentadienyl, C5H5)", "ωB97M-V": -42.7, "PW6B95-D3(BJ)": -38.9, "PBE0-D3(BJ)": -44.0, "r²SCAN-D4": -39.1}, {"member": "InCp + HCOOH → In(HCOO) + CpH (Cp is cyclopentadienyl, C5H5)", "ωB97M-V": -2.3, "PW6B95-D3(BJ)": 5.4, "PBE0-D3(BJ)": 4.6, "r²SCAN-D4": 0.1}, {"member": "InCp + HCl → InCl + CpH (Cp is cyclopentadienyl, C5H5)", "ωB97M-V": -29.0, "PW6B95-D3(BJ)": -23.5, "PBE0-D3(BJ)": -28.0, "r²SCAN-D4": -25.0}, {"member": "InCp + HI → InI + CpH (Cp is cyclopentadienyl, C5H5)", "ωB97M-V": -43.7, "PW6B95-D3(BJ)": -42.4, "PBE0-D3(BJ)": -48.6, "r²SCAN-D4": -41.7}, {"member": "InCp + N2H4 → In(NH2NH) + CpH (Cp is cyclopentadienyl, C5H5)", "ωB97M-V": 109.8, "PW6B95-D3(BJ)": 119.6, "PBE0-D3(BJ)": 114.0, "r²SCAN-D4": 111.3}, {"member": "InCp + PH3 → In(PH2) + CpH (Cp is cyclopentadienyl, C5H5)", "ωB97M-V": 104.4, "PW6B95-D3(BJ)": 108.8, "PBE0-D3(BJ)": 97.7, "r²SCAN-D4": 108.1}, {"member": "InCp + SiH4 → In(SiH3) + CpH (Cp is cyclopentadienyl, C5H5)", "ωB97M-V": 153.3, "PW6B95-D3(BJ)": 157.4, "PBE0-D3(BJ)": 143.9, "r²SCAN-D4": 159.5}], "agreement": {"margin": 4.0, "all methods": {"on_each_member's_sign": {"agree": 12, "disagree": 0, "too_close_to_tell": 2}, "on_each_pair's_order": {"agree": 84, "disagree": 0, "too_close_to_tell": 7}}, "PW6B95-D3(BJ) against ωB97M-V": {"on_each_member's_sign": {"agree": 12, "disagree": 0, "too_close_to_tell": 2}, "on_each_pair's_order": {"agree": 86, "disagree": 0, "too_close_to_tell": 5}, "mean_difference": 4.37, "mean_absolute_difference_as_percent_of_the_mean_size": 8.1, "mean_absolute_difference_in_changes_between_members_as_percent_of_their_mean_size": 5.9}, "PBE0-D3(BJ) against ωB97M-V": {"on_each_member's_sign": {"agree": 12, "disagree": 0, "too_close_to_tell": 2}, "on_each_pair's_order": {"agree": 85, "disagree": 0, "too_close_to_tell": 6}, "mean_difference": -0.429, "mean_absolute_difference_as_percent_of_the_mean_size": 7.0, "mean_absolute_difference_in_changes_between_members_as_percent_of_their_mean_size": 8.4}, "r²SCAN-D4 against ωB97M-V": {"on_each_member's_sign": {"agree": 12, "disagree": 0, "too_close_to_tell": 2}, "on_each_pair's_order": {"agree": 86, "disagree": 0, "too_close_to_tell": 5}, "mean_difference": 3.14, "mean_absolute_difference_as_percent_of_the_mean_size": 5.0, "mean_absolute_difference_in_changes_between_members_as_percent_of_their_mean_size": 3.0}}}, {"quantity": "the enthalpy of the fastest path's highest saddle over the free reactants at 298 K, in kJ/mol", "methods_and_checks": ["Single points in def2-TZVPD in PySCF, on ωB97X-D3(BJ) structures (or in a few cases ωB97X-V's) that the learned potential OrbMol-v2 proposed, with harmonic thermal terms. Each is one reaction of free molecules in the gas, which was listed by rule, and the pair may react faster in another way. Against measurements on small molecules, ωB97M-V missed three of our five marks. Its reaction enthalpies are off by 7 kJ/mol on average (8%) in 27 cases with no transition metal, which passed, and by 20 (24%) in 14 with one, which missed. Its 16 rates of abstraction are off threefold on average, which passed. Its 12 other rates are off twentyfold, and their changes between like cases by 106%, which missed. The worst are its only two of transition metals: Ti(NMe2)4 with NH3 is ten million times too slow, for no known reason, and Fe(CO)4 with H2, which changes spin, 20,000 times too fast. Its 20 activation energies are off by 7 kJ/mol (42%), which missed. In that order CCSD(T), which lacks that Ti case, is off by 6%, 16%, elevenfold, eightfold and 21%. Four more cases have no calculated rate. Nearly all the rates are of silanes and germanes, and none is of Mo, W, Ru, Rh or Ir, nor of an exchange between centres, a silylation, an addition to an oxo or a transfer of O."], "members": [{"member": "InCp + Al(CH3)3 → In(CH3) + Al(CH3)2Cp (Cp is cyclopentadienyl, C5H5)", "note": "Its own record has doubts.", "ωB97M-V": 86.9, "PW6B95-D3(BJ)": 82.9, "PBE0-D3(BJ)": 83.2, "r²SCAN-D4": 92.3}, {"member": "InCp + CH3C(O)OH → In(CH3C(O)O) + CpH (Cp is cyclopentadienyl, C5H5)", "ωB97M-V": 53.4, "PW6B95-D3(BJ)": 52.0, "PBE0-D3(BJ)": 39.3, "r²SCAN-D4": 30.3}, {"member": "InCp + CH3CH2OH → In(CH3CH2O) + CpH (Cp is cyclopentadienyl, C5H5)", "ωB97M-V": 61.9, "PW6B95-D3(BJ)": 66.2, "PBE0-D3(BJ)": 48.3, "r²SCAN-D4": 37.4}, {"member": "InCp + CH3OH → In(CH3O) + CpH (Cp is cyclopentadienyl, C5H5)", "ωB97M-V": 62.0, "PW6B95-D3(BJ)": 66.3, "PBE0-D3(BJ)": 48.7, "r²SCAN-D4": 37.5}, {"member": "InCp + CH3SH → In(CH3S) + CpH (Cp is cyclopentadienyl, C5H5)", "ωB97M-V": 69.2, "PW6B95-D3(BJ)": 60.2, "PBE0-D3(BJ)": 37.3, "r²SCAN-D4": 36.5}, {"member": "InCp + HBr → InBr + CpH (Cp is cyclopentadienyl, C5H5)", "ωB97M-V": 39.1, "PW6B95-D3(BJ)": 27.2, "PBE0-D3(BJ)": 14.3, "r²SCAN-D4": 12.4}, {"member": "InCp + HCOOH → In(HCOO) + CpH (Cp is cyclopentadienyl, C5H5)", "ωB97M-V": 51.2, "PW6B95-D3(BJ)": 49.1, "PBE0-D3(BJ)": 36.4, "r²SCAN-D4": 28.0}, {"member": "InCp + HCl → InCl + CpH (Cp is cyclopentadienyl, C5H5)", "ωB97M-V": 42.0, "PW6B95-D3(BJ)": 36.9, "PBE0-D3(BJ)": 20.6, "r²SCAN-D4": 18.4}, {"member": "InCp + HI → InI + CpH (Cp is cyclopentadienyl, C5H5)", "ωB97M-V": 46.2, "PW6B95-D3(BJ)": 30.4, "PBE0-D3(BJ)": 17.7, "r²SCAN-D4": 17.3}, {"member": "InCp + N2H4 → In(NH2NH) + CpH (Cp is cyclopentadienyl, C5H5)", "ωB97M-V": 107.6, "PW6B95-D3(BJ)": 111.6, "PBE0-D3(BJ)": 92.3, "r²SCAN-D4": 82.9}, {"member": "InCp + PH3 → In(PH2) + CpH (Cp is cyclopentadienyl, C5H5)", "ωB97M-V": 142.2, "PW6B95-D3(BJ)": 128.6, "PBE0-D3(BJ)": 102.8, "r²SCAN-D4": 106.8}, {"member": "InCp + SiH4 → In(SiH3) + CpH (Cp is cyclopentadienyl, C5H5)", "ωB97M-V": 211.5, "PW6B95-D3(BJ)": 194.5, "PBE0-D3(BJ)": 171.1, "r²SCAN-D4": 177.1}], "agreement": {"margin": 4.0, "all methods": {"on_each_member's_sign": {"agree": 12, "disagree": 0}, "on_each_pair's_order": {"agree": 56, "disagree": 4, "too_close_to_tell": 6}}, "PW6B95-D3(BJ) against ωB97M-V": {"on_each_member's_sign": {"agree": 12, "disagree": 0}, "on_each_pair's_order": {"agree": 59, "disagree": 3, "too_close_to_tell": 4}, "mean_difference": -5.61, "mean_absolute_difference_as_percent_of_the_mean_size": 9.5, "mean_absolute_difference_in_changes_between_members_as_percent_of_their_mean_size": 17.7}, "PBE0-D3(BJ) against ωB97M-V": {"on_each_member's_sign": {"agree": 12, "disagree": 0}, "on_each_pair's_order": {"agree": 57, "disagree": 2, "too_close_to_tell": 7}, "mean_difference": -21.8, "mean_absolute_difference_as_percent_of_the_mean_size": 26.8, "mean_absolute_difference_in_changes_between_members_as_percent_of_their_mean_size": 25.3}, "r²SCAN-D4 against ωB97M-V": {"on_each_member's_sign": {"agree": 12, "disagree": 0}, "on_each_pair's_order": {"agree": 59, "disagree": 1, "too_close_to_tell": 6}, "mean_difference": -24.7, "mean_absolute_difference_as_percent_of_the_mean_size": 31.6, "mean_absolute_difference_in_changes_between_members_as_percent_of_their_mean_size": 18.8}}}]}